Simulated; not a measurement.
{"formula": "LaBe3As3", "space_group": "Pnma", "property": "Bader charges", "method": {"name": "r²SCAN, with Bader's analysis of the density", "program": "our DFT code", "known_error": "In our tests on over 100 crystals, our DFT code's and VASP's mean charges of an element differed by 0.01 e in the median, and by about 0.3 e at most, in perchlorates, where our DFT code's match a calculation with all the electrons."}, "notes": ["Sites are numbered by element in the order of the structure's list, and are given only where an element's atoms differ by 0.05 e or more.", "A Bader charge is not an oxidation state: in a salt it's usually smaller, and in an alloy it also counts how the atoms share the space.", "Our own script averages the atoms' charges, and gives any maximum of the density on a bond between two like atoms of a non-metal or metalloid to those atoms.", "Electrons between the atoms, as in an electride, count as an atom's unless the density has a maximum there."], "caution": "The crystal's structure or ground state is in some doubt; see the notes after the results.", "values": {"mean_charges_e": {"La": 1.68, "Be": 1.56, "As": -2.12}, "charges_of_unlike_sites_e": {"As1": -2.19, "As2": -2.17, "As3": -2.01}, "mean_basin_volumes_Å3": {"La": 21.5, "Be": 2.7, "As": 32.1}}, "structure": {"cell": {"a": 11.869, "b": 3.86, "c": 11.008}, "sites": [["La", "4c", 0.1628, 0.25, 0.0593], ["Be", "4c", 0.0493, 0.25, 0.7581], ["Be", "4c", 0.209, 0.25, 0.3553], ["Be", "4c", 0.4366, 0.25, 0.9628], ["As", "4c", 0.128, 0.25, 0.5597], ["As", "4c", 0.3589, 0.25, 0.7743], ["As", "4c", 0.4036, 0.25, 0.3588]], "relaxed_in": "r²SCAN", "starting_structure": "a guess, made by putting other elements into another crystal's structure, and relaxing or resizing it with learned potentials"}, "ground_state": {"method": "r²SCAN", "program": "our DFT code", "energy_above_hull_meV_per_atom": 0, "magnetic_order": "none"}, "notes_on_the_results": {"notes": ["The remaining notes are on the crystal's structure and ground state.", "The ground state's bands, in r²SCAN, touch or overlap only slightly, and that functional can close a real gap."]}, "run_times": {"this_property": ["Our DFT code, r²SCAN single point with Bader charges (28 atoms, 180 k-points): 34 s on 16 vCPUs (Intel Xeon)."]}}